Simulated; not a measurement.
{"formula": "Ru2As3", "space_group": "C2/m", "property": "Bader charges", "method": {"name": "r²SCAN, with Bader's analysis of the density", "program": "our DFT code", "known_error": "In our tests on over 100 crystals, our DFT code's and VASP's mean charges of an element differed by 0.01 e in the median, and by about 0.3 e at most, in perchlorates, where our DFT code's match a calculation with all the electrons."}, "notes": ["Sites are numbered by element in the order of the structure's list, and are given only where an element's atoms differ by 0.05 e or more.", "A Bader charge is not an oxidation state: in a salt it's usually smaller, and in an alloy it also counts how the atoms share the space.", "Our own script averages the atoms' charges, and gives any maximum of the density on a bond between two like atoms of a non-metal or metalloid to those atoms.", "Electrons between the atoms, as in an electride, count as an atom's unless the density has a maximum there."], "structure": {"cell": {"a": 12.125, "b": 3.618, "c": 8.817, "beta": 121.59}, "sites": [["Ru", "4i", 0.1395, 0, 0.356], ["Ru", "4i", 0.2485, 0, 0.1313], ["As", "4i", 0.0951, 0, 0.8154], ["As", "4i", 0.3806, 0, 0.4651], ["As", "4i", 0.3904, 0, 0.8599]], "relaxed_in": "r²SCAN", "starting_structure": "a guess, made by putting other elements into another crystal's structure, and relaxing or resizing it with learned potentials"}, "values": {"mean_charges_e": {"Ru": 0.03, "As": -0.02}, "charges_of_unlike_sites_e": {"As1": -0.01, "As2": -0.05, "As3": 0.0}, "mean_basin_volumes_Å3": {"Ru": 15.4, "As": 17.2}}, "ground_state": {"method": "r²SCAN", "program": "our DFT code", "energy_above_hull_meV_per_atom": 92, "magnetic_order": "none"}, "run_times": {"this_property": ["Our DFT code, r²SCAN single point with Bader charges (10 atoms, 540 k-points): 22 s on 16 vCPUs (Intel Xeon)."]}}